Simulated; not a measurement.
{"material": "Cmc2₁ ZrGeTe₄(010) on R-3m RbSmO₂(10-14)", "family": "junctions of semiconductors and insulators", "design": {"substrate": "RbSmO2", "film": "ZrGeTe4", "fit": 1}, "method": "One abrupt interface between two stoichiometric slabs in vacuum, at 0 K, with the film strained to the substrate. Indices are on the axes of each space group's standard setting. Each crystal was relaxed beforehand in r²SCAN+rVV10 in VASP. The learned potential PET-MAD ranked its faces and endings, and with D3 chose the arrangement, and but for magnetic metals and some other magnets set the film's thinning and inner displacements and each slab's far face, which DFT holds as they are. r²SCAN+rVV10 in our DFT code (PAW, 480 eV, dipole correction) relaxed up to 6 Å on each side of the interface, and the same atoms of each slab alone, for up to three pairs of endings. The values are those of the pair with the highest work of separation less the cost of its two cuts, which is the potential's less what the bare slabs gain in DFT. Band edges are those of the unstrained bulk crystals in HSE06, plus any spin–orbit shift from r²SCAN in VASP, lined up by the atoms' potentials in each slab's middle, and followed to the interface along any field there.", "check_against_measurements": {"summary": "The valence offsets were compared with published measurements on 103 pairs, whatever face was measured, and the conduction offsets on 40, many of them derived from measured gaps. They were 0.91 and 0.93 eV off (root mean square). Half of the valence offsets were within 0.38 eV, but 19 missed by over 1 eV, and the worst by 3.9 eV. Sorted afterwards, those with a face that is said to be made neutral by a partly filled plane, or with a warning of a field, did no better than predicting no change, and those with a gap of over 6 eV were about 1.2 eV off. The work and the dipole are unchecked. About a fifth of the library was added after this comparison: most of its magnets, ordered alloys and semimetals, every crystal of over 24 atoms, and those with Pr, Nd or a noble gas.", "properties": {"valence offset": {"bar": "missed, with a mean error in a change of 0.92 eV, against a bar of 0.35 and 1.76 for predicting no change", "least_change_taken_as_resolved": "0.95 eV"}, "conduction offset": {"bar": "missed, with a mean error in a change of 0.70 eV, against a bar of 0.35 and 1.42 for predicting no change", "least_change_taken_as_resolved": "0.95 eV"}}}, "known_limit": "Where our DFT code holds a lanthanide's 4f shell in the core, it uses pslibrary's PAW files with an added f projector. That projector was set by agreement with VASP, so a repeat in VASP isn't wholly independent. Our DFT code often warns that a k-mesh, which is shifted off Γ, lacks the crystal's symmetry. For 107 bulk crystals with that warning, the HSE06 gaps were within 0.1 eV of VASP's. Its effect on the slabs is untested.", "warnings": ["Spin–orbit coupling may close or invert ZrGeTe₄'s gap, which these edges don't allow for, so they may be out by a few tenths of an eV.", "The 4f electrons of Sm are held in the core, as for a trivalent atom, by pslibrary's PAW files with an added f projector that was set by agreement with VASP.", "Nothing tests how far the two crystals would react in time, or whether this interface could be grown. Other faces, endings or oxygen contents can give very different values."], "substrate": {"formula": "RbSmO2", "space_group": "R-3m", "lattice_lengths_A": [3.572, 3.572, 19.51], "face": "(10-14)", "cells_in_the_ending": 1, "outer_planes_before_relaxing": "RbSmO, O at 0.5 Å, RbSmO at 2.8 Å", "on_the_relaxed_bare_face": "each element's outermost atom lies at a depth of 0.0 Å for Rb, 0.2 Å for O and 0.4 Å for Sm", "hse06_gap_eV": 4.88, "r2scan_rvv10_gap_without_spin_orbit_coupling_eV": 3.89, "spin_orbit_coupling_included": true, "bare_ionisation_energy_eV": 4.72, "bare_electron_affinity_eV": -0.17}, "film": {"formula": "ZrGeTe4", "space_group": "Cmc2_1", "lattice_lengths_A": [3.995, 16.255, 11.091], "face": "(010)", "cells_in_the_ending": 1, "outer_planes_before_relaxing": "Te, Te at 1.3 Å, Te at 1.7 Å, Zr at 2.2 Å", "on_the_relaxed_bare_face": "each element's outermost atom lies at a depth of 0.0 Å for Te, 2.2 Å for Zr and 3.4 Å for Ge", "note": "The lattice lengths are the unstrained crystal's, and the bare levels the strained film's.", "hse06_gap_eV": 0.64, "r2scan_rvv10_gap_without_spin_orbit_coupling_eV": 0.45, "spin_orbit_coupling_included": true, "bare_ionisation_energy_eV": 4.66, "bare_electron_affinity_eV": 4.02}, "fit": "2 cells of ZrGeTe₄(010) on 3 of RbSmO₂(10-14), with [100] along [20-2-1], in 82.5 Å² and 156 atoms; the film is strained by −3.4% and −3.6% in the plane and +3.8% along its normal", "values": {"valence_offset_eV": 1.23, "conduction_offset_eV": -3.02, "work_of_separation_J_per_m2": 0.29, "shortest_distance_across_A": 2.76, "interface_dipole_eV": 1.17, "alignment": "straddling (type I), with the lower conduction edge in ZrGeTe₄ and the higher valence edge in ZrGeTe₄"}, "standard_errors": {}, "definitions": {"valence_offset_eV": "The film's valence edge less the substrate's.", "conduction_offset_eV": "The film's conduction edge less the substrate's.", "work_of_separation_J_per_m2": "The energy to part the interface into two relaxed slabs, with the film still strained.", "shortest_distance_across_A": "The shortest distance between an atom of the substrate and one of the film.", "interface_dipole_eV": "How far joining raises the film's levels against the substrate's, from where a common vacuum level puts them."}, "search": ["the learned potential PET-MAD, with D3's dispersion, relaxed 32 placings, and has a work of separation of 0.38 J/m² for this one", "RbSmO₂ ends, before relaxing and in one cell of its face, in RbSmO, O at 0.5 Å, RbSmO at 2.8 Å", "ZrGeTe₄ ends, before relaxing and in one cell of its face, in Te, Te at 1.3 Å, Te at 1.7 Å, Zr at 2.2 Å", "the potential has no spin, and was given Y in place of Sm"], "other_endings": [], "bonding": "shortest distance across 2.76 Å (Te–O, the film's atom first); contacts within 1.17 times their covalent radii and 0.7 Å of both atoms' shortest: Te–Sm 2.4 per nm² at 3.33–3.43 Å, Te–Rb 4.8 per nm² at 3.40–4.17 Å", "structure": {"cell_A": [[0.0, 7.701, 0.0], [-10.716, 0.0, 0.0], [0.0, 0.0, 56.0]], "symbols": "O Rb Sm O O Rb Sm O O Rb Sm O O Rb Sm O O Rb Sm O O Rb Sm O O Rb Sm O O Rb Sm O O Rb Sm O O Rb Sm O O Rb Sm O O Rb Sm O O Rb Sm O O Rb Sm O O Rb Sm O O Rb Sm O O Rb Sm O O Rb Sm O O Rb Sm O O Rb Sm O O Rb Sm O Te Te Te Zr Te Ge Ge Te Zr Te Te Te Te Te Te Zr Te Ge Ge Te Zr Te Te Te Te Te Te Zr Te Ge Ge Te Zr Te Te Te Te Te Te Zr Te Ge Ge Te Zr Te Te Te Te Te Te Zr Te Ge Ge Te Zr Te Te Te Te Te Te Zr Te Ge Ge Te Zr Te Te Te", "substrate_atoms": 84, "positions_from_the_learned_potential_A": [[-5.36, 0.28, 6.78], [-7.14, 5.52, 6.53], [-7.15, 1.64, 7.02], [-5.36, 3.22, 7.13], [-7.14, 1.85, 9.18], [-5.35, 7.12, 9.4], [-5.36, 3.37, 9.39], [-7.14, 4.83, 9.67], [-5.36, 3.38, 11.7], [-7.14, 1.07, 11.94], [-7.14, 4.92, 11.94], [-5.36, 6.47, 12.18], [-3.57, 5.03, 14.32], [-5.36, 2.73, 14.56], [-5.36, 6.58, 14.56], [-7.14, 0.43, 14.79], [-5.36, 6.69, 16.93], [-7.14, 4.39, 17.17], [-7.14, 0.54, 17.17], [-5.36, 2.08, 17.41], [-3.57, 0.63, 19.41], [-5.39, 6.01, 19.75], [-5.37, 2.1, 19.72], [-7.16, 3.6, 19.97], [-5.38, 2.21, 21.96], [-7.11, 7.59, 22.85], [-7.17, 3.75, 22.16], [-5.37, 5.13, 22.37], [-1.79, 0.28, 6.78], [-3.56, 5.52, 6.53], [-3.58, 1.64, 7.02], [-1.79, 3.22, 7.13], [-3.57, 1.85, 9.18], [-1.78, 7.12, 9.4], [-1.79, 3.37, 9.39], [-3.57, 4.83, 9.67], [-1.79, 3.38, 11.7], [-3.57, 1.07, 11.94], [-3.57, 4.92, 11.94], [-1.79, 6.47, 12.18], [-0.0, 5.03, 14.32], [-1.79, 2.73, 14.56], [-1.79, 6.58, 14.56], [-3.57, 0.43, 14.79], [-1.79, 6.69, 16.93], [-3.57, 4.39, 17.17], [-3.57, 0.54, 17.17], [-1.79, 2.08, 17.41], [-0.01, 0.63, 19.4], [-1.74, 6.01, 19.72], [-1.77, 2.1, 19.71], [-3.58, 3.6, 19.94], [-1.77, 2.22, 21.94], [-3.51, 7.64, 22.22], [-3.55, 3.76, 22.13], [-1.77, 5.12, 22.27], [-8.93, 0.28, 6.78], [-10.71, 5.52, 6.53], [-0.0, 1.64, 7.02], [-8.93, 3.22, 7.13], [-0.0, 1.85, 9.18], [-8.93, 7.12, 9.4], [-8.93, 3.37, 9.39], [-0.0, 4.83, 9.67], [-8.93, 3.38, 11.7], [-10.72, 1.07, 11.94], [-10.72, 4.92, 11.94], [-8.93, 6.47, 12.18], [-7.14, 5.03, 14.32], [-8.93, 2.73, 14.56], [-8.93, 6.58, 14.56], [-10.72, 0.43, 14.79], [-8.93, 6.69, 16.93], [-10.72, 4.39, 17.17], [-10.72, 0.54, 17.17], [-8.93, 2.08, 17.41], [-7.14, 0.62, 19.41], [-8.93, 6.06, 19.81], [-8.93, 2.07, 19.74], [-10.7, 3.6, 19.94], [-8.93, 2.2, 22.0], [-0.04, 7.58, 22.98], [-10.71, 3.76, 22.13], [-8.93, 5.14, 22.38], [-9.21, 3.84, 49.47], [-6.79, 3.83, 48.17], [-1.19, 1.91, 47.83], [-8.87, 1.91, 47.29], [-4.36, 1.91, 46.07], [-1.53, 3.83, 46.03], [-6.9, 1.91, 45.28], [-9.72, 3.84, 45.22], [-3.52, 3.84, 44.01], [-6.51, 3.83, 43.49], [-1.45, 1.9, 43.15], [-3.82, 1.92, 41.77], [-9.19, 1.92, 41.11], [-6.81, 1.91, 39.73], [-1.16, 7.67, 39.4], [-8.88, 3.84, 38.88], [-4.34, 7.69, 37.65], [-1.52, 1.89, 37.6], [-6.88, 7.67, 36.86], [-9.7, 1.91, 36.8], [-3.52, 1.92, 35.57], [-6.51, 1.9, 35.06], [-1.45, 3.82, 34.71], [-3.82, 3.85, 33.33], [-9.19, 3.84, 32.67], [-6.81, 3.84, 31.29], [-1.16, 1.89, 30.96], [-8.88, 1.91, 30.47], [-4.36, 1.9, 29.24], [-1.53, 3.82, 29.19], [-6.9, 1.92, 28.44], [-9.72, 3.83, 28.39], [-3.49, 3.84, 27.21], [-6.53, 3.82, 26.6], [-1.41, 1.92, 26.25], [-3.89, 1.94, 25.05], [-9.21, 7.69, 49.47], [-6.79, 7.68, 48.17], [-1.19, 5.76, 47.83], [-8.87, 5.76, 47.29], [-4.36, 5.77, 46.07], [-1.53, 7.68, 46.03], [-6.9, 5.76, 45.28], [-9.72, 7.69, 45.22], [-3.52, 7.69, 44.01], [-6.51, 7.68, 43.49], [-1.45, 5.75, 43.15], [-3.82, 5.78, 41.77], [-9.19, 5.77, 41.11], [-6.81, 5.76, 39.73], [-1.16, 3.82, 39.4], [-8.88, 7.69, 38.88], [-4.34, 3.83, 37.65], [-1.52, 5.74, 37.6], [-6.88, 3.82, 36.86], [-9.7, 5.76, 36.8], [-3.52, 5.77, 35.57], [-6.51, 5.75, 35.06], [-1.45, 7.68, 34.71], [-3.82, 7.7, 33.33], [-9.19, 7.69, 32.67], [-6.81, 7.69, 31.29], [-1.16, 5.74, 30.96], [-8.88, 5.76, 30.47], [-4.37, 5.76, 29.24], [-1.54, 7.68, 29.18], [-6.91, 5.75, 28.44], [-9.72, 7.69, 28.39], [-3.49, 7.67, 27.18], [-6.53, 7.68, 26.63], [-1.41, 5.76, 26.3], [-3.86, 5.69, 25.03]], "relaxed_positions_A": [[-5.36, 0.28, 6.78], [-7.14, 5.52, 6.53], [-7.15, 1.64, 7.02], [-5.36, 3.22, 7.13], [-7.14, 1.85, 9.18], [-5.35, 7.12, 9.4], [-5.36, 3.37, 9.39], [-7.14, 4.83, 9.67], [-5.36, 3.38, 11.7], [-7.14, 1.07, 11.94], [-7.14, 4.92, 11.94], [-5.36, 6.47, 12.18], [-3.57, 5.03, 14.32], [-5.36, 2.73, 14.56], [-5.36, 6.58, 14.56], [-7.14, 0.43, 14.79], [-5.36, 6.69, 16.93], [-7.14, 4.39, 17.17], [-7.14, 0.54, 17.17], [-5.36, 2.08, 17.41], [-3.57, 0.64, 19.53], [-5.39, 6.06, 19.81], [-5.37, 2.14, 19.79], [-7.14, 3.72, 20.08], [-5.36, 2.28, 22.12], [-7.14, 7.7, 22.83], [-7.17, 3.86, 22.33], [-5.35, 5.32, 22.68], [-1.79, 0.28, 6.78], [-3.56, 5.52, 6.53], [-3.58, 1.64, 7.02], [-1.79, 3.22, 7.13], [-3.57, 1.85, 9.18], [-1.78, 7.12, 9.4], [-1.79, 3.37, 9.39], [-3.57, 4.83, 9.67], [-1.79, 3.38, 11.7], [-3.57, 1.07, 11.94], [-3.57, 4.92, 11.94], [-1.79, 6.47, 12.18], [0.0, 5.03, 14.32], [-1.79, 2.73, 14.56], [-1.79, 6.58, 14.56], [-3.57, 0.43, 14.79], [-1.79, 6.69, 16.93], [-3.57, 4.39, 17.17], [-3.57, 0.54, 17.17], [-1.79, 2.08, 17.41], [0.0, 0.63, 19.53], [-1.73, 6.04, 19.73], [-1.76, 2.14, 19.78], [-3.58, 3.73, 20.02], [-1.77, 2.3, 22.1], [-3.48, 7.7, 22.25], [-3.52, 3.85, 22.25], [-1.77, 5.32, 22.38], [-8.93, 0.28, 6.78], [-10.71, 5.52, 6.53], [-0.0, 1.64, 7.02], [-8.93, 3.22, 7.13], [-0.0, 1.85, 9.18], [-8.93, 7.12, 9.4], [-8.93, 3.37, 9.39], [-0.0, 4.83, 9.67], [-8.93, 3.38, 11.7], [-10.72, 1.07, 11.94], [-10.72, 4.92, 11.94], [-8.93, 6.47, 12.18], [-7.14, 5.03, 14.32], [-8.93, 2.73, 14.56], [-8.93, 6.58, 14.56], [-10.72, 0.43, 14.79], [-8.93, 6.69, 16.93], [-10.72, 4.39, 17.17], [-10.72, 0.54, 17.17], [-8.93, 2.08, 17.41], [-7.13, 0.62, 19.54], [-8.93, 6.07, 19.82], [-8.92, 2.11, 19.83], [-10.69, 3.71, 20.04], [-8.92, 2.28, 22.16], [-0.01, 7.7, 22.95], [-10.7, 3.89, 22.28], [-8.92, 5.32, 22.48], [-9.27, 3.85, 49.55], [-6.84, 3.84, 48.25], [-1.25, 1.92, 47.92], [-8.93, 1.92, 47.37], [-4.42, 1.93, 46.15], [-1.59, 3.84, 46.11], [-6.96, 1.92, 45.36], [-9.78, 3.85, 45.3], [-3.58, 3.85, 44.09], [-6.57, 3.84, 43.58], [-1.51, 1.91, 43.23], [-3.88, 1.94, 41.85], [-9.25, 1.93, 41.19], [-6.87, 1.92, 39.82], [-1.21, 7.68, 39.48], [-8.94, 3.85, 38.96], [-4.4, 7.7, 37.73], [-1.58, 1.9, 37.68], [-6.94, 7.68, 36.94], [-9.76, 1.92, 36.88], [-3.58, 1.93, 35.65], [-6.57, 1.91, 35.14], [-1.51, 3.84, 34.79], [-3.88, 3.86, 33.42], [-9.25, 3.85, 32.75], [-6.87, 3.85, 31.38], [-1.21, 1.9, 31.04], [-8.94, 1.92, 30.53], [-4.43, 1.91, 29.28], [-1.59, 3.83, 29.25], [-6.96, 1.93, 28.47], [-9.77, 3.84, 28.46], [-3.56, 3.86, 27.23], [-6.61, 3.84, 26.64], [-1.48, 1.92, 26.35], [-3.91, 1.93, 25.07], [-9.27, 7.7, 49.55], [-6.84, 7.69, 48.25], [-1.25, 5.77, 47.92], [-8.93, 5.77, 47.37], [-4.42, 5.78, 46.15], [-1.59, 7.69, 46.11], [-6.96, 5.77, 45.36], [-9.78, 7.7, 45.3], [-3.58, 7.7, 44.09], [-6.57, 7.69, 43.58], [-1.51, 5.76, 43.23], [-3.88, 5.79, 41.85], [-9.25, 5.78, 41.19], [-6.87, 5.77, 39.82], [-1.21, 3.83, 39.48], [-8.94, 7.7, 38.96], [-4.4, 3.85, 37.73], [-1.58, 5.75, 37.68], [-6.94, 3.83, 36.94], [-9.76, 5.77, 36.88], [-3.58, 5.78, 35.65], [-6.57, 5.76, 35.14], [-1.51, 7.69, 34.79], [-3.88, 7.71, 33.42], [-9.25, 7.7, 32.75], [-6.87, 7.7, 31.38], [-1.21, 5.76, 31.04], [-8.94, 5.77, 30.52], [-4.44, 5.76, 29.29], [-1.59, 7.68, 29.24], [-6.97, 5.76, 28.47], [-9.77, 7.7, 28.46], [-3.57, 7.67, 27.22], [-6.61, 7.69, 26.67], [-1.48, 5.78, 26.41], [-3.89, 5.72, 24.99]], "largest_force_eV_per_A": 0.064}, "run_times": ["structure search with the learned potential PET-MAD and D3 (156 atoms): 252 s on 16 vCPUs (Intel Xeon).", "r²SCAN+rVV10 potentials and edges of a bulk crystal in our DFT code, 2 runs (4 to 12 atoms): 6 to 12 s each on 16 vCPUs (AMD EPYC, Intel Xeon).", "HSE06 band edges of a bulk crystal in our DFT code (4 atoms): 40 s on 16 vCPUs (AMD EPYC).", "HSE06 band edges of a bulk crystal in our DFT code (12 atoms): 29 s on 16 vCPUs (AMD EPYC).", "r²SCAN+rVV10 relaxation of a slab in our DFT code, 3 runs (72 to 156 atoms): 101 to 2,805 s each on 16 vCPUs (Intel Xeon).", "r²SCAN+rVV10 single point of a slab in our DFT code, 3 runs (72 to 156 atoms): 50 to 667 s each on 16 vCPUs (Intel Xeon)."]}